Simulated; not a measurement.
{"series": "Thermal ALD from Ir(acac)(CO)2 and N2H4", "what_changes": "the film or its face", "about": "These values are gathered from the members' own records, and the series may have further members that aren't given here. A pair of members is compared in the methods that have both. The methods disagree on it if two put it in opposite orders, each by more than any stated margin, and it's otherwise too close to tell if one is within that margin. Signs are counted likewise. A percentage is null where the mean size is within the margin. Agreement between methods doesn't show that they're right.", "quantities": [{"quantity": "the lowest temperature at which the film grows, limited or not, in K", "methods_and_checks": ["Our own mean-field simulations of thermal ALD on one face of the film, every 25 °C from 50 to 650 °C, with rate constants from plane-wave DFT: rev-vdW-DF2's structures and vibrations, and each functional's single points. Doses are 10 Pa of the precursor for 2 s and 100 Pa of each co-reactant for 10 s. optB88-vdW is close kin to rev-vdW-DF2, and RPBE has no dispersion, which can give a molecule a false barrier to landing. The model has only the film's own surface and buries free carbon only where a quantity says so, so it can miss the decomposition that ends a real window. It assumes that by-products never return, so that an uphill cycle can run, that a dose of Si or B limits itself, and that just one layer of a compound film can react in a cycle, and mixes freely. It also assumes that H and a co-reactant's own species don't crowd the precursor's, though in DFT's layers they do. Many windows rest on that, so a note gives rev-vdW-DF2's value with shared crowding where it differs. Each cycle has its own list of steps, whose choice can change a carbon-bearing precursor's growth hundreds of times, and decide whether there is any. A full layer can jam, since a step's products need their whole size in it, which can give a false lack of growth. Growth can be very sensitive to those sizes: making one residue 7% smaller cut one cycle's a hundredfold, and giving fragments that differ only in H their own sizes, in place of one, moved some onsets by over 200 K, in several functionals alike. Growth counts as the film's where it's near its composition, the precursor doesn't go on depositing with its residues, and no one foreign solid stays favoured, with over one atom a nm² of its foreign elements on the face, through all the doses (in unlimited growth, the precursor's) of the last cycle, or of most of the last ones where they swing. One usually is after some dose, so a real film may be impure. Growth doesn't count as self-limited where a longer dose of the precursor, or of a co-reactant with Al or Zn, was found to raise the deposit steeply, to several layers. All four functionals put every checked deposition from a halide, a carbonyl or RuO4 too far uphill, by about half of its enthalpy's mean size, so a lack of growth, or etching, may be false even where they agree. This model missed our pass mark against published processes (70% of each outcome right, and temperatures within 50 K, better than guessing their median and 75% in order). So did an earlier version, whose cases guided its changes. It ran at its own doses, on flat faces, and is fitted to no case, but wasn't built blind to any. Growth counted, self-limited or not, at any temperature that the paper tried, unless one foreign solid stayed favoured. The figures are rev-vdW-DF2's. Its new cases are too few for a pass. Of 6 processes that grew the metal, it grew it in 3, but all of those are just old cases with one more dose. In 6 that grew an oxide or a nitride, it grew no metal, but nothing else either. For 7 precursors, its temperatures of decomposition were a mean 219 K from the published ones (42% of the absolute temperature; +162 K with its sign), or 120 K (23%; +40 K) if their carbon can become graphite, against 85 K for guessing their median. Many of the published ones are only upper bounds, and one is disputed. On the old cases, which are no test of the changes, it grew the metal in 19 of the 24 that did (RPBE in 4, and rev-vdW-DF2 in 2 if every adsorbate crowds every other), and wrongly in 3 of the 11 that didn't. It was off by 78 K (16%; +58 K) in 18 lowest reported temperatures of growth, against 47 K for guessing, and by 267 K (50%; +255 K) in 8 of decomposition, or 126 K (24%; +37 K) with graphite, against 86 K. Temperatures outside 50 to 650 °C count as those ends, and without graphite 9 of the 15 precursors didn't decompose below 650 °C. Most of the processes that grew the metal burn the ligands of Ru, Rh or Ir, and none confirms the model's growth from a chloride, or of a silicide or an aluminide. The model also missed our pass mark on published processes for Co, Cu, Ni, Pt, W and four nitrides, with no silicide or aluminide among them. They were listed beforehand, but the model was then changed after runs on closely related cycles, and a few weren't calculated. In rev-vdW-DF2 it grew the metal in 13 of 15 that did (7 if every adsorbate crowds every other, and 4 in RPBE), though two of those were only a Cu precursor's own decomposition. The count stayed at 13 until more of nitrogen's steps were added, which made it 14, but that came after these results had been seen, so the gain is no test. It grew the metal in just 2 of 12 more that had been set aside as poorer tests. It grew a conducting nitride in 2 of 10 that did, and only from 450 °C. Of 28 that gave an oxide, another nitride or nothing, it wrongly grew the conductor in 11 (4 with that crowding), and nothing in 14. With O₂ or O₃ as the only co-reactant, all 12 processes of Co, Cu, Ni and W really gave oxides, but it gave the metal in 7. It was off by a mean 122 K (23% of the absolute temperature; +89 K with its sign) in 11 lowest reported temperatures of growth, most of all on the nitrides, against 79 K for guessing their median. In 11 temperatures of decomposition, many only bounds and none on Cu or Ni, it was off by 264 K (51%; +264 K), or 135 K (26%; +84 K) with graphite, against 66 K. Those figures count as 650 °C the 2 that didn't grow below that, and the 7 that didn't decompose (1 with graphite)."], "members": [{"member": "Ir(100)", "note": "With shared crowding, 673 K. The cycles already deposit from 473 K in r²SCAN+rVV10 (solid C), 573 K in optB88-vdW (solid C) and 573 K in RPBE (solid C), and only the favouring of that solid keeps this from counting. How much of it would form wasn't calculated. At 375 °C rev-vdW-DF2 favours solid C after Ir(acac)(CO)2, by 1.01 eV an atom. The model keeps such atoms on top, for another dose to remove, so a real film may be less pure, or that solid. The precursor's carbon has no sink in the model's main runs, so any that stays shuts the face, and limits the growth by assumption. A lack of deposition by the precursor alone, or a window's upper end, is therefore no sign that it's stable. In the other limit, if its carbon can also become graphite with no barrier, which may be too easy, the precursor alone first goes on depositing at 175 °C in rev-vdW-DF2. Only bare C atoms and chains become graphite, so any other fragments can jam the face, and delay that by over 100 K.", "rev-vdW-DF2": 598.0, "r²SCAN+rVV10": 623.0, "optB88-vdW": 598.0, "RPBE": 598.0}, {"member": "Ir(111)", "note": "None up to 923 K in rev-vdW-DF2. The cycles already deposit from 498 K in rev-vdW-DF2 (solid C), 473 K in r²SCAN+rVV10 (solid C) and 498 K in optB88-vdW (solid C), and only the favouring of that solid keeps this from counting. How much of it would form wasn't calculated. The precursor's carbon has no sink in the model's main runs, so any that stays shuts the face, and limits the growth by assumption. A lack of deposition by the precursor alone, or a window's upper end, is therefore no sign that it's stable. In the other limit, if its carbon can also become graphite with no barrier, which may be too easy, the precursor alone first goes on depositing at 175 °C in rev-vdW-DF2. Only bare C atoms and chains become graphite, so any other fragments can jam the face, and delay that by over 100 K. Near or below the simulated amounts of NH*, DFT's layers rebuild the face or react, so their saturation is unsure, and a real face may go on reacting.", "r²SCAN+rVV10": 623.0, "optB88-vdW": 598.0, "RPBE": 573.0}, {"member": "Ir(211)", "note": "None up to 923 K in optB88-vdW. With shared crowding, 573 K. The cycles already deposit from 448 K in rev-vdW-DF2 (solid C), 498 K in r²SCAN+rVV10 (solid C), 473 K in optB88-vdW (solid C) and 473 K in RPBE (solid C), and only the favouring of that solid keeps this from counting. How much of it would form wasn't calculated. At 375 °C rev-vdW-DF2 favours solid C after Ir(acac)(CO)2, by 1.12 eV an atom. The model keeps such atoms on top, for another dose to remove, so a real film may be less pure, or that solid. In the model all sites are alike, and each fragment and top has the best place that was found, so on this face every site can act as the step's edge, and the terraces have no paths of their own. As the precursor lands, a ligand already lets go of much of its hold on the metal, so its binding includes that, and its first barriers aren't those of the whole molecule. Whether a search finds such a form is partly chance, and can make similar precursors' binding differ by over 2 eV. The precursor's carbon has no sink in the model's main runs, so any that stays shuts the face, and limits the growth by assumption. A lack of deposition by the precursor alone, or a window's upper end, is therefore no sign that it's stable. In the other limit, if its carbon can also become graphite with no barrier, which may be too easy, the precursor alone first goes on depositing at 200 °C in rev-vdW-DF2. Only bare C atoms and chains become graphite, so any other fragments can jam the face, and delay that by over 100 K.", "rev-vdW-DF2": 598.0, "r²SCAN+rVV10": 648.0, "RPBE": 523.0}], "agreement": {"all methods but RPBE": {"on_each_member's_sign": {"agree": 3, "disagree": 0}, "on_each_pair's_order": {"agree": 0, "disagree": 0, "too_close_to_tell": 2}}, "all methods": {"on_each_member's_sign": {"agree": 3, "disagree": 0}, "on_each_pair's_order": {"agree": 0, "disagree": 0, "too_close_to_tell": 3}}, "rev-vdW-DF2 against r²SCAN+rVV10": {"on_each_member's_sign": {"agree": 2, "disagree": 0}, "on_each_pair's_order": {"agree": 0, "disagree": 0, "too_close_to_tell": 1}, "mean_difference": -37.5, "mean_absolute_difference_as_percent_of_the_mean_size": 5.9, "mean_absolute_difference_in_changes_between_members_as_percent_of_their_mean_size": null}, "optB88-vdW against r²SCAN+rVV10": {"on_each_member's_sign": {"agree": 2, "disagree": 0}, "on_each_pair's_order": {"agree": 0, "disagree": 0, "too_close_to_tell": 1}, "mean_absolute_difference_as_percent_of_the_mean_size": 4.0, "mean_absolute_difference_in_changes_between_members_as_percent_of_their_mean_size": null}, "RPBE against r²SCAN+rVV10": {"on_each_member's_sign": {"agree": 3, "disagree": 0}, "on_each_pair's_order": {"agree": 0, "disagree": 0, "too_close_to_tell": 3}, "mean_difference": -66.7, "mean_absolute_difference_as_percent_of_the_mean_size": 10.6, "mean_absolute_difference_in_changes_between_members_as_percent_of_their_mean_size": null}}}, {"quantity": "the lowest temperature at which the precursor by itself goes on depositing its metal, or a carbide, nitride, oxide or phosphide of it, in K", "methods_and_checks": ["Our own mean-field simulations of thermal ALD on one face of the film, every 25 °C from 50 to 650 °C, with rate constants from plane-wave DFT: rev-vdW-DF2's structures and vibrations, and each functional's single points. Doses are 10 Pa of the precursor for 2 s and 100 Pa of each co-reactant for 10 s. optB88-vdW is close kin to rev-vdW-DF2, and RPBE has no dispersion, which can give a molecule a false barrier to landing. The model has only the film's own surface and buries free carbon only where a quantity says so, so it can miss the decomposition that ends a real window. It assumes that by-products never return, so that an uphill cycle can run, that a dose of Si or B limits itself, and that just one layer of a compound film can react in a cycle, and mixes freely. It also assumes that H and a co-reactant's own species don't crowd the precursor's, though in DFT's layers they do. Many windows rest on that, so a note gives rev-vdW-DF2's value with shared crowding where it differs. Each cycle has its own list of steps, whose choice can change a carbon-bearing precursor's growth hundreds of times, and decide whether there is any. A full layer can jam, since a step's products need their whole size in it, which can give a false lack of growth. Growth can be very sensitive to those sizes: making one residue 7% smaller cut one cycle's a hundredfold, and giving fragments that differ only in H their own sizes, in place of one, moved some onsets by over 200 K, in several functionals alike. Growth counts as the film's where it's near its composition, the precursor doesn't go on depositing with its residues, and no one foreign solid stays favoured, with over one atom a nm² of its foreign elements on the face, through all the doses (in unlimited growth, the precursor's) of the last cycle, or of most of the last ones where they swing. One usually is after some dose, so a real film may be impure. Growth doesn't count as self-limited where a longer dose of the precursor, or of a co-reactant with Al or Zn, was found to raise the deposit steeply, to several layers. All four functionals put every checked deposition from a halide, a carbonyl or RuO4 too far uphill, by about half of its enthalpy's mean size, so a lack of growth, or etching, may be false even where they agree. This model missed our pass mark against published processes (70% of each outcome right, and temperatures within 50 K, better than guessing their median and 75% in order). So did an earlier version, whose cases guided its changes. It ran at its own doses, on flat faces, and is fitted to no case, but wasn't built blind to any. Growth counted, self-limited or not, at any temperature that the paper tried, unless one foreign solid stayed favoured. The figures are rev-vdW-DF2's. Its new cases are too few for a pass. Of 6 processes that grew the metal, it grew it in 3, but all of those are just old cases with one more dose. In 6 that grew an oxide or a nitride, it grew no metal, but nothing else either. For 7 precursors, its temperatures of decomposition were a mean 219 K from the published ones (42% of the absolute temperature; +162 K with its sign), or 120 K (23%; +40 K) if their carbon can become graphite, against 85 K for guessing their median. Many of the published ones are only upper bounds, and one is disputed. On the old cases, which are no test of the changes, it grew the metal in 19 of the 24 that did (RPBE in 4, and rev-vdW-DF2 in 2 if every adsorbate crowds every other), and wrongly in 3 of the 11 that didn't. It was off by 78 K (16%; +58 K) in 18 lowest reported temperatures of growth, against 47 K for guessing, and by 267 K (50%; +255 K) in 8 of decomposition, or 126 K (24%; +37 K) with graphite, against 86 K. Temperatures outside 50 to 650 °C count as those ends, and without graphite 9 of the 15 precursors didn't decompose below 650 °C. Most of the processes that grew the metal burn the ligands of Ru, Rh or Ir, and none confirms the model's growth from a chloride, or of a silicide or an aluminide. The model also missed our pass mark on published processes for Co, Cu, Ni, Pt, W and four nitrides, with no silicide or aluminide among them. They were listed beforehand, but the model was then changed after runs on closely related cycles, and a few weren't calculated. In rev-vdW-DF2 it grew the metal in 13 of 15 that did (7 if every adsorbate crowds every other, and 4 in RPBE), though two of those were only a Cu precursor's own decomposition. The count stayed at 13 until more of nitrogen's steps were added, which made it 14, but that came after these results had been seen, so the gain is no test. It grew the metal in just 2 of 12 more that had been set aside as poorer tests. It grew a conducting nitride in 2 of 10 that did, and only from 450 °C. Of 28 that gave an oxide, another nitride or nothing, it wrongly grew the conductor in 11 (4 with that crowding), and nothing in 14. With O₂ or O₃ as the only co-reactant, all 12 processes of Co, Cu, Ni and W really gave oxides, but it gave the metal in 7. It was off by a mean 122 K (23% of the absolute temperature; +89 K with its sign) in 11 lowest reported temperatures of growth, most of all on the nitrides, against 79 K for guessing their median. In 11 temperatures of decomposition, many only bounds and none on Cu or Ni, it was off by 264 K (51%; +264 K), or 135 K (26%; +84 K) with graphite, against 66 K. Those figures count as 650 °C the 2 that didn't grow below that, and the 7 that didn't decompose (1 with graphite)."], "members": [{"member": "Ir(100)", "note": "No temperature can be given in rev-vdW-DF2, r²SCAN+rVV10, optB88-vdW and RPBE. The precursor's carbon has no sink in the model's main runs, so any that stays shuts the face, and limits the growth by assumption. A lack of deposition by the precursor alone, or a window's upper end, is therefore no sign that it's stable. In the other limit, if its carbon can also become graphite with no barrier, which may be too easy, the precursor alone first goes on depositing at 175 °C in rev-vdW-DF2. Only bare C atoms and chains become graphite, so any other fragments can jam the face, and delay that by over 100 K."}, {"member": "Ir(111)", "note": "No temperature can be given in RPBE. The precursor's carbon has no sink in the model's main runs, so any that stays shuts the face, and limits the growth by assumption. A lack of deposition by the precursor alone, or a window's upper end, is therefore no sign that it's stable. In the other limit, if its carbon can also become graphite with no barrier, which may be too easy, the precursor alone first goes on depositing at 175 °C in rev-vdW-DF2. Only bare C atoms and chains become graphite, so any other fragments can jam the face, and delay that by over 100 K.", "rev-vdW-DF2": 573.0, "r²SCAN+rVV10": 598.0, "optB88-vdW": 573.0}, {"member": "Ir(211)", "note": "No temperature can be given in RPBE. With shared crowding, 648 K. In the model all sites are alike, and each fragment and top has the best place that was found, so on this face every site can act as the step's edge, and the terraces have no paths of their own. As the precursor lands, a ligand already lets go of much of its hold on the metal, so its binding includes that, and its first barriers aren't those of the whole molecule. Whether a search finds such a form is partly chance, and can make similar precursors' binding differ by over 2 eV. The precursor's carbon has no sink in the model's main runs, so any that stays shuts the face, and limits the growth by assumption. A lack of deposition by the precursor alone, or a window's upper end, is therefore no sign that it's stable. In the other limit, if its carbon can also become graphite with no barrier, which may be too easy, the precursor alone first goes on depositing at 200 °C in rev-vdW-DF2. Only bare C atoms and chains become graphite, so any other fragments can jam the face, and delay that by over 100 K.", "rev-vdW-DF2": 898.0, "r²SCAN+rVV10": 823.0, "optB88-vdW": 523.0}], "agreement": {"all methods": {"on_each_member's_sign": {"agree": 2, "disagree": 0}, "on_each_pair's_order": {"agree": 0, "disagree": 1}}, "r²SCAN+rVV10 against rev-vdW-DF2": {"on_each_member's_sign": {"agree": 2, "disagree": 0}, "on_each_pair's_order": {"agree": 1, "disagree": 0}, "mean_absolute_difference_as_percent_of_the_mean_size": 6.8, "mean_absolute_difference_in_changes_between_members_as_percent_of_their_mean_size": 30.8}, "optB88-vdW against rev-vdW-DF2": {"on_each_member's_sign": {"agree": 2, "disagree": 0}, "on_each_pair's_order": {"agree": 0, "disagree": 1}, "mean_difference": -188.0, "mean_absolute_difference_as_percent_of_the_mean_size": 25.5, "mean_absolute_difference_in_changes_between_members_as_percent_of_their_mean_size": 115.4}}}, {"quantity": "the lowest temperature at which one dose of the precursor by itself leaves a C atom a nm² in broken ligands, in K", "methods_and_checks": ["Our own mean-field simulations of thermal ALD on one face of the film, every 25 °C from 50 to 650 °C, with rate constants from plane-wave DFT: rev-vdW-DF2's structures and vibrations, and each functional's single points. Doses are 10 Pa of the precursor for 2 s and 100 Pa of each co-reactant for 10 s. optB88-vdW is close kin to rev-vdW-DF2, and RPBE has no dispersion, which can give a molecule a false barrier to landing. The model has only the film's own surface and buries free carbon only where a quantity says so, so it can miss the decomposition that ends a real window. It assumes that by-products never return, so that an uphill cycle can run, that a dose of Si or B limits itself, and that just one layer of a compound film can react in a cycle, and mixes freely. It also assumes that H and a co-reactant's own species don't crowd the precursor's, though in DFT's layers they do. Many windows rest on that, so a note gives rev-vdW-DF2's value with shared crowding where it differs. Each cycle has its own list of steps, whose choice can change a carbon-bearing precursor's growth hundreds of times, and decide whether there is any. A full layer can jam, since a step's products need their whole size in it, which can give a false lack of growth. Growth can be very sensitive to those sizes: making one residue 7% smaller cut one cycle's a hundredfold, and giving fragments that differ only in H their own sizes, in place of one, moved some onsets by over 200 K, in several functionals alike. Growth counts as the film's where it's near its composition, the precursor doesn't go on depositing with its residues, and no one foreign solid stays favoured, with over one atom a nm² of its foreign elements on the face, through all the doses (in unlimited growth, the precursor's) of the last cycle, or of most of the last ones where they swing. One usually is after some dose, so a real film may be impure. Growth doesn't count as self-limited where a longer dose of the precursor, or of a co-reactant with Al or Zn, was found to raise the deposit steeply, to several layers. All four functionals put every checked deposition from a halide, a carbonyl or RuO4 too far uphill, by about half of its enthalpy's mean size, so a lack of growth, or etching, may be false even where they agree. This model missed our pass mark against published processes (70% of each outcome right, and temperatures within 50 K, better than guessing their median and 75% in order). So did an earlier version, whose cases guided its changes. It ran at its own doses, on flat faces, and is fitted to no case, but wasn't built blind to any. Growth counted, self-limited or not, at any temperature that the paper tried, unless one foreign solid stayed favoured. The figures are rev-vdW-DF2's. Its new cases are too few for a pass. Of 6 processes that grew the metal, it grew it in 3, but all of those are just old cases with one more dose. In 6 that grew an oxide or a nitride, it grew no metal, but nothing else either. For 7 precursors, its temperatures of decomposition were a mean 219 K from the published ones (42% of the absolute temperature; +162 K with its sign), or 120 K (23%; +40 K) if their carbon can become graphite, against 85 K for guessing their median. Many of the published ones are only upper bounds, and one is disputed. On the old cases, which are no test of the changes, it grew the metal in 19 of the 24 that did (RPBE in 4, and rev-vdW-DF2 in 2 if every adsorbate crowds every other), and wrongly in 3 of the 11 that didn't. It was off by 78 K (16%; +58 K) in 18 lowest reported temperatures of growth, against 47 K for guessing, and by 267 K (50%; +255 K) in 8 of decomposition, or 126 K (24%; +37 K) with graphite, against 86 K. Temperatures outside 50 to 650 °C count as those ends, and without graphite 9 of the 15 precursors didn't decompose below 650 °C. Most of the processes that grew the metal burn the ligands of Ru, Rh or Ir, and none confirms the model's growth from a chloride, or of a silicide or an aluminide. The model also missed our pass mark on published processes for Co, Cu, Ni, Pt, W and four nitrides, with no silicide or aluminide among them. They were listed beforehand, but the model was then changed after runs on closely related cycles, and a few weren't calculated. In rev-vdW-DF2 it grew the metal in 13 of 15 that did (7 if every adsorbate crowds every other, and 4 in RPBE), though two of those were only a Cu precursor's own decomposition. The count stayed at 13 until more of nitrogen's steps were added, which made it 14, but that came after these results had been seen, so the gain is no test. It grew the metal in just 2 of 12 more that had been set aside as poorer tests. It grew a conducting nitride in 2 of 10 that did, and only from 450 °C. Of 28 that gave an oxide, another nitride or nothing, it wrongly grew the conductor in 11 (4 with that crowding), and nothing in 14. With O₂ or O₃ as the only co-reactant, all 12 processes of Co, Cu, Ni and W really gave oxides, but it gave the metal in 7. It was off by a mean 122 K (23% of the absolute temperature; +89 K with its sign) in 11 lowest reported temperatures of growth, most of all on the nitrides, against 79 K for guessing their median. In 11 temperatures of decomposition, many only bounds and none on Cu or Ni, it was off by 264 K (51%; +264 K), or 135 K (26%; +84 K) with graphite, against 66 K. Those figures count as 650 °C the 2 that didn't grow below that, and the 7 that didn't decompose (1 with graphite)."], "members": [{"member": "Ir(100)", "note": "Perhaps lower in rev-vdW-DF2, r²SCAN+rVV10, optB88-vdW and RPBE. The precursor's carbon has no sink in the model's main runs, so any that stays shuts the face, and limits the growth by assumption. A lack of deposition by the precursor alone, or a window's upper end, is therefore no sign that it's stable. In the other limit, if its carbon can also become graphite with no barrier, which may be too easy, the precursor alone first goes on depositing at 175 °C in rev-vdW-DF2. Only bare C atoms and chains become graphite, so any other fragments can jam the face, and delay that by over 100 K.", "rev-vdW-DF2": 323.0, "r²SCAN+rVV10": 323.0, "optB88-vdW": 323.0, "RPBE": 323.0}, {"member": "Ir(111)", "note": "None up to 923 K in RPBE. Perhaps lower in rev-vdW-DF2, r²SCAN+rVV10 and optB88-vdW. The precursor's carbon has no sink in the model's main runs, so any that stays shuts the face, and limits the growth by assumption. A lack of deposition by the precursor alone, or a window's upper end, is therefore no sign that it's stable. In the other limit, if its carbon can also become graphite with no barrier, which may be too easy, the precursor alone first goes on depositing at 175 °C in rev-vdW-DF2. Only bare C atoms and chains become graphite, so any other fragments can jam the face, and delay that by over 100 K.", "rev-vdW-DF2": 323.0, "r²SCAN+rVV10": 323.0, "optB88-vdW": 323.0}, {"member": "Ir(211)", "note": "Perhaps lower in rev-vdW-DF2, r²SCAN+rVV10, optB88-vdW and RPBE. In the model all sites are alike, and each fragment and top has the best place that was found, so on this face every site can act as the step's edge, and the terraces have no paths of their own. As the precursor lands, a ligand already lets go of much of its hold on the metal, so its binding includes that, and its first barriers aren't those of the whole molecule. Whether a search finds such a form is partly chance, and can make similar precursors' binding differ by over 2 eV. The precursor's carbon has no sink in the model's main runs, so any that stays shuts the face, and limits the growth by assumption. A lack of deposition by the precursor alone, or a window's upper end, is therefore no sign that it's stable. In the other limit, if its carbon can also become graphite with no barrier, which may be too easy, the precursor alone first goes on depositing at 200 °C in rev-vdW-DF2. Only bare C atoms and chains become graphite, so any other fragments can jam the face, and delay that by over 100 K.", "rev-vdW-DF2": 323.0, "r²SCAN+rVV10": 323.0, "optB88-vdW": 323.0, "RPBE": 323.0}], "agreement": {"all methods but RPBE": {"on_each_member's_sign": {"agree": 3, "disagree": 0}, "on_each_pair's_order": {"agree": 0, "disagree": 0, "too_close_to_tell": 3}}, "all methods": {"on_each_member's_sign": {"agree": 3, "disagree": 0}, "on_each_pair's_order": {"agree": 0, "disagree": 0, "too_close_to_tell": 3}}, "r²SCAN+rVV10 against rev-vdW-DF2": {"on_each_member's_sign": {"agree": 3, "disagree": 0}, "on_each_pair's_order": {"agree": 0, "disagree": 0, "too_close_to_tell": 3}, "mean_difference": 0.0, "mean_absolute_difference_as_percent_of_the_mean_size": 0.0, "mean_absolute_difference_in_changes_between_members_as_percent_of_their_mean_size": null}, "optB88-vdW against rev-vdW-DF2": {"on_each_member's_sign": {"agree": 3, "disagree": 0}, "on_each_pair's_order": {"agree": 0, "disagree": 0, "too_close_to_tell": 3}, "mean_difference": 0.0, "mean_absolute_difference_as_percent_of_the_mean_size": 0.0, "mean_absolute_difference_in_changes_between_members_as_percent_of_their_mean_size": null}, "RPBE against rev-vdW-DF2": {"on_each_member's_sign": {"agree": 2, "disagree": 0}, "on_each_pair's_order": {"agree": 0, "disagree": 0, "too_close_to_tell": 1}, "mean_difference": 0.0, "mean_absolute_difference_as_percent_of_the_mean_size": 0.0, "mean_absolute_difference_in_changes_between_members_as_percent_of_their_mean_size": null}}}, {"quantity": "the lowest temperature at which the precursor by itself goes on depositing if its carbon can also become graphite with no barrier, in K", "methods_and_checks": ["Our own mean-field simulations of thermal ALD on one face of the film, every 25 °C from 50 to 650 °C, with rate constants from plane-wave DFT: rev-vdW-DF2's structures and vibrations, and each functional's single points. Doses are 10 Pa of the precursor for 2 s and 100 Pa of each co-reactant for 10 s. optB88-vdW is close kin to rev-vdW-DF2, and RPBE has no dispersion, which can give a molecule a false barrier to landing. The model has only the film's own surface and buries free carbon only where a quantity says so, so it can miss the decomposition that ends a real window. It assumes that by-products never return, so that an uphill cycle can run, that a dose of Si or B limits itself, and that just one layer of a compound film can react in a cycle, and mixes freely. It also assumes that H and a co-reactant's own species don't crowd the precursor's, though in DFT's layers they do. Many windows rest on that, so a note gives rev-vdW-DF2's value with shared crowding where it differs. Each cycle has its own list of steps, whose choice can change a carbon-bearing precursor's growth hundreds of times, and decide whether there is any. A full layer can jam, since a step's products need their whole size in it, which can give a false lack of growth. Growth can be very sensitive to those sizes: making one residue 7% smaller cut one cycle's a hundredfold, and giving fragments that differ only in H their own sizes, in place of one, moved some onsets by over 200 K, in several functionals alike. Growth counts as the film's where it's near its composition, the precursor doesn't go on depositing with its residues, and no one foreign solid stays favoured, with over one atom a nm² of its foreign elements on the face, through all the doses (in unlimited growth, the precursor's) of the last cycle, or of most of the last ones where they swing. One usually is after some dose, so a real film may be impure. Growth doesn't count as self-limited where a longer dose of the precursor, or of a co-reactant with Al or Zn, was found to raise the deposit steeply, to several layers. All four functionals put every checked deposition from a halide, a carbonyl or RuO4 too far uphill, by about half of its enthalpy's mean size, so a lack of growth, or etching, may be false even where they agree. This model missed our pass mark against published processes (70% of each outcome right, and temperatures within 50 K, better than guessing their median and 75% in order). So did an earlier version, whose cases guided its changes. It ran at its own doses, on flat faces, and is fitted to no case, but wasn't built blind to any. Growth counted, self-limited or not, at any temperature that the paper tried, unless one foreign solid stayed favoured. The figures are rev-vdW-DF2's. Its new cases are too few for a pass. Of 6 processes that grew the metal, it grew it in 3, but all of those are just old cases with one more dose. In 6 that grew an oxide or a nitride, it grew no metal, but nothing else either. For 7 precursors, its temperatures of decomposition were a mean 219 K from the published ones (42% of the absolute temperature; +162 K with its sign), or 120 K (23%; +40 K) if their carbon can become graphite, against 85 K for guessing their median. Many of the published ones are only upper bounds, and one is disputed. On the old cases, which are no test of the changes, it grew the metal in 19 of the 24 that did (RPBE in 4, and rev-vdW-DF2 in 2 if every adsorbate crowds every other), and wrongly in 3 of the 11 that didn't. It was off by 78 K (16%; +58 K) in 18 lowest reported temperatures of growth, against 47 K for guessing, and by 267 K (50%; +255 K) in 8 of decomposition, or 126 K (24%; +37 K) with graphite, against 86 K. Temperatures outside 50 to 650 °C count as those ends, and without graphite 9 of the 15 precursors didn't decompose below 650 °C. Most of the processes that grew the metal burn the ligands of Ru, Rh or Ir, and none confirms the model's growth from a chloride, or of a silicide or an aluminide. The model also missed our pass mark on published processes for Co, Cu, Ni, Pt, W and four nitrides, with no silicide or aluminide among them. They were listed beforehand, but the model was then changed after runs on closely related cycles, and a few weren't calculated. In rev-vdW-DF2 it grew the metal in 13 of 15 that did (7 if every adsorbate crowds every other, and 4 in RPBE), though two of those were only a Cu precursor's own decomposition. The count stayed at 13 until more of nitrogen's steps were added, which made it 14, but that came after these results had been seen, so the gain is no test. It grew the metal in just 2 of 12 more that had been set aside as poorer tests. It grew a conducting nitride in 2 of 10 that did, and only from 450 °C. Of 28 that gave an oxide, another nitride or nothing, it wrongly grew the conductor in 11 (4 with that crowding), and nothing in 14. With O₂ or O₃ as the only co-reactant, all 12 processes of Co, Cu, Ni and W really gave oxides, but it gave the metal in 7. It was off by a mean 122 K (23% of the absolute temperature; +89 K with its sign) in 11 lowest reported temperatures of growth, most of all on the nitrides, against 79 K for guessing their median. In 11 temperatures of decomposition, many only bounds and none on Cu or Ni, it was off by 264 K (51%; +264 K), or 135 K (26%; +84 K) with graphite, against 66 K. Those figures count as 650 °C the 2 that didn't grow below that, and the 7 that didn't decompose (1 with graphite)."], "members": [{"member": "Ir(100)", "note": "With shared crowding, 473 K. The precursor's carbon has no sink in the model's main runs, so any that stays shuts the face, and limits the growth by assumption. A lack of deposition by the precursor alone, or a window's upper end, is therefore no sign that it's stable. In the other limit, if its carbon can also become graphite with no barrier, which may be too easy, the precursor alone first goes on depositing at 175 °C in rev-vdW-DF2. Only bare C atoms and chains become graphite, so any other fragments can jam the face, and delay that by over 100 K.", "rev-vdW-DF2": 448.0, "r²SCAN+rVV10": 448.0, "optB88-vdW": 473.0, "RPBE": 448.0}, {"member": "Ir(111)", "note": "The precursor's carbon has no sink in the model's main runs, so any that stays shuts the face, and limits the growth by assumption. A lack of deposition by the precursor alone, or a window's upper end, is therefore no sign that it's stable. In the other limit, if its carbon can also become graphite with no barrier, which may be too easy, the precursor alone first goes on depositing at 175 °C in rev-vdW-DF2. Only bare C atoms and chains become graphite, so any other fragments can jam the face, and delay that by over 100 K.", "rev-vdW-DF2": 448.0, "r²SCAN+rVV10": 473.0, "optB88-vdW": 448.0, "RPBE": 523.0}, {"member": "Ir(211)", "note": "In the model all sites are alike, and each fragment and top has the best place that was found, so on this face every site can act as the step's edge, and the terraces have no paths of their own. As the precursor lands, a ligand already lets go of much of its hold on the metal, so its binding includes that, and its first barriers aren't those of the whole molecule. Whether a search finds such a form is partly chance, and can make similar precursors' binding differ by over 2 eV. The precursor's carbon has no sink in the model's main runs, so any that stays shuts the face, and limits the growth by assumption. A lack of deposition by the precursor alone, or a window's upper end, is therefore no sign that it's stable. In the other limit, if its carbon can also become graphite with no barrier, which may be too easy, the precursor alone first goes on depositing at 200 °C in rev-vdW-DF2. Only bare C atoms and chains become graphite, so any other fragments can jam the face, and delay that by over 100 K.", "rev-vdW-DF2": 473.0, "r²SCAN+rVV10": 498.0, "optB88-vdW": 498.0, "RPBE": 448.0}], "agreement": {"all methods but RPBE": {"on_each_member's_sign": {"agree": 3, "disagree": 0}, "on_each_pair's_order": {"agree": 0, "disagree": 0, "too_close_to_tell": 3}}, "all methods": {"on_each_member's_sign": {"agree": 3, "disagree": 0}, "on_each_pair's_order": {"agree": 0, "disagree": 1, "too_close_to_tell": 2}}, "r²SCAN+rVV10 against rev-vdW-DF2": {"on_each_member's_sign": {"agree": 3, "disagree": 0}, "on_each_pair's_order": {"agree": 0, "disagree": 0, "too_close_to_tell": 3}, "mean_difference": 16.7, "mean_absolute_difference_as_percent_of_the_mean_size": 3.7, "mean_absolute_difference_in_changes_between_members_as_percent_of_their_mean_size": null}, "optB88-vdW against rev-vdW-DF2": {"on_each_member's_sign": {"agree": 3, "disagree": 0}, "on_each_pair's_order": {"agree": 0, "disagree": 0, "too_close_to_tell": 3}, "mean_difference": 16.7, "mean_absolute_difference_as_percent_of_the_mean_size": 3.7, "mean_absolute_difference_in_changes_between_members_as_percent_of_their_mean_size": null}, "RPBE against rev-vdW-DF2": {"on_each_member's_sign": {"agree": 3, "disagree": 0}, "on_each_pair's_order": {"agree": 0, "disagree": 0, "too_close_to_tell": 3}, "mean_difference": 16.7, "mean_absolute_difference_as_percent_of_the_mean_size": 7.3, "mean_absolute_difference_in_changes_between_members_as_percent_of_their_mean_size": null}}}, {"quantity": "the width of the film's window of self-limited growth up to 400 °C, in K (25 for each temperature in it)", "methods_and_checks": ["Our own mean-field simulations of thermal ALD on one face of the film, every 25 °C from 50 to 650 °C, with rate constants from plane-wave DFT: rev-vdW-DF2's structures and vibrations, and each functional's single points. Doses are 10 Pa of the precursor for 2 s and 100 Pa of each co-reactant for 10 s. optB88-vdW is close kin to rev-vdW-DF2, and RPBE has no dispersion, which can give a molecule a false barrier to landing. The model has only the film's own surface and buries free carbon only where a quantity says so, so it can miss the decomposition that ends a real window. It assumes that by-products never return, so that an uphill cycle can run, that a dose of Si or B limits itself, and that just one layer of a compound film can react in a cycle, and mixes freely. It also assumes that H and a co-reactant's own species don't crowd the precursor's, though in DFT's layers they do. Many windows rest on that, so a note gives rev-vdW-DF2's value with shared crowding where it differs. Each cycle has its own list of steps, whose choice can change a carbon-bearing precursor's growth hundreds of times, and decide whether there is any. A full layer can jam, since a step's products need their whole size in it, which can give a false lack of growth. Growth can be very sensitive to those sizes: making one residue 7% smaller cut one cycle's a hundredfold, and giving fragments that differ only in H their own sizes, in place of one, moved some onsets by over 200 K, in several functionals alike. Growth counts as the film's where it's near its composition, the precursor doesn't go on depositing with its residues, and no one foreign solid stays favoured, with over one atom a nm² of its foreign elements on the face, through all the doses (in unlimited growth, the precursor's) of the last cycle, or of most of the last ones where they swing. One usually is after some dose, so a real film may be impure. Growth doesn't count as self-limited where a longer dose of the precursor, or of a co-reactant with Al or Zn, was found to raise the deposit steeply, to several layers. All four functionals put every checked deposition from a halide, a carbonyl or RuO4 too far uphill, by about half of its enthalpy's mean size, so a lack of growth, or etching, may be false even where they agree. This model missed our pass mark against published processes (70% of each outcome right, and temperatures within 50 K, better than guessing their median and 75% in order). So did an earlier version, whose cases guided its changes. It ran at its own doses, on flat faces, and is fitted to no case, but wasn't built blind to any. Growth counted, self-limited or not, at any temperature that the paper tried, unless one foreign solid stayed favoured. The figures are rev-vdW-DF2's. Its new cases are too few for a pass. Of 6 processes that grew the metal, it grew it in 3, but all of those are just old cases with one more dose. In 6 that grew an oxide or a nitride, it grew no metal, but nothing else either. For 7 precursors, its temperatures of decomposition were a mean 219 K from the published ones (42% of the absolute temperature; +162 K with its sign), or 120 K (23%; +40 K) if their carbon can become graphite, against 85 K for guessing their median. Many of the published ones are only upper bounds, and one is disputed. On the old cases, which are no test of the changes, it grew the metal in 19 of the 24 that did (RPBE in 4, and rev-vdW-DF2 in 2 if every adsorbate crowds every other), and wrongly in 3 of the 11 that didn't. It was off by 78 K (16%; +58 K) in 18 lowest reported temperatures of growth, against 47 K for guessing, and by 267 K (50%; +255 K) in 8 of decomposition, or 126 K (24%; +37 K) with graphite, against 86 K. Temperatures outside 50 to 650 °C count as those ends, and without graphite 9 of the 15 precursors didn't decompose below 650 °C. Most of the processes that grew the metal burn the ligands of Ru, Rh or Ir, and none confirms the model's growth from a chloride, or of a silicide or an aluminide. The model also missed our pass mark on published processes for Co, Cu, Ni, Pt, W and four nitrides, with no silicide or aluminide among them. They were listed beforehand, but the model was then changed after runs on closely related cycles, and a few weren't calculated. In rev-vdW-DF2 it grew the metal in 13 of 15 that did (7 if every adsorbate crowds every other, and 4 in RPBE), though two of those were only a Cu precursor's own decomposition. The count stayed at 13 until more of nitrogen's steps were added, which made it 14, but that came after these results had been seen, so the gain is no test. It grew the metal in just 2 of 12 more that had been set aside as poorer tests. It grew a conducting nitride in 2 of 10 that did, and only from 450 °C. Of 28 that gave an oxide, another nitride or nothing, it wrongly grew the conductor in 11 (4 with that crowding), and nothing in 14. With O₂ or O₃ as the only co-reactant, all 12 processes of Co, Cu, Ni and W really gave oxides, but it gave the metal in 7. It was off by a mean 122 K (23% of the absolute temperature; +89 K with its sign) in 11 lowest reported temperatures of growth, most of all on the nitrides, against 79 K for guessing their median. In 11 temperatures of decomposition, many only bounds and none on Cu or Ni, it was off by 264 K (51%; +264 K), or 135 K (26%; +84 K) with graphite, against 66 K. Those figures count as 650 °C the 2 that didn't grow below that, and the 7 that didn't decompose (1 with graphite)."], "members": [{"member": "Ir(100)", "note": "With shared crowding, 25 K. The precursor's own deposition leaves 0 K of rev-vdW-DF2's window if its carbon can also become graphite with no barrier. At 375 °C rev-vdW-DF2 favours solid C after Ir(acac)(CO)2, by 1.01 eV an atom. The model keeps such atoms on top, for another dose to remove, so a real film may be less pure, or that solid. The precursor's carbon has no sink in the model's main runs, so any that stays shuts the face, and limits the growth by assumption. A lack of deposition by the precursor alone, or a window's upper end, is therefore no sign that it's stable. In the other limit, if its carbon can also become graphite with no barrier, which may be too easy, the precursor alone first goes on depositing at 175 °C in rev-vdW-DF2. Only bare C atoms and chains become graphite, so any other fragments can jam the face, and delay that by over 100 K.", "rev-vdW-DF2": 100.0, "r²SCAN+rVV10": 75.0, "optB88-vdW": 100.0, "RPBE": 100.0}, {"member": "Ir(111)", "note": "The precursor's carbon has no sink in the model's main runs, so any that stays shuts the face, and limits the growth by assumption. A lack of deposition by the precursor alone, or a window's upper end, is therefore no sign that it's stable. In the other limit, if its carbon can also become graphite with no barrier, which may be too easy, the precursor alone first goes on depositing at 175 °C in rev-vdW-DF2. Only bare C atoms and chains become graphite, so any other fragments can jam the face, and delay that by over 100 K. Near or below the simulated amounts of NH*, DFT's layers rebuild the face or react, so their saturation is unsure, and a real face may go on reacting.", "rev-vdW-DF2": 0.0, "RPBE": 125.0}, {"member": "Ir(211)", "note": "With shared crowding, 125 K. The precursor's own deposition leaves 0 K of rev-vdW-DF2's window if its carbon can also become graphite with no barrier. At 375 °C rev-vdW-DF2 favours solid C after Ir(acac)(CO)2, by 1.12 eV an atom. The model keeps such atoms on top, for another dose to remove, so a real film may be less pure, or that solid. In the model all sites are alike, and each fragment and top has the best place that was found, so on this face every site can act as the step's edge, and the terraces have no paths of their own. As the precursor lands, a ligand already lets go of much of its hold on the metal, so its binding includes that, and its first barriers aren't those of the whole molecule. Whether a search finds such a form is partly chance, and can make similar precursors' binding differ by over 2 eV. The precursor's carbon has no sink in the model's main runs, so any that stays shuts the face, and limits the growth by assumption. A lack of deposition by the precursor alone, or a window's upper end, is therefore no sign that it's stable. In the other limit, if its carbon can also become graphite with no barrier, which may be too easy, the precursor alone first goes on depositing at 200 °C in rev-vdW-DF2. Only bare C atoms and chains become graphite, so any other fragments can jam the face, and delay that by over 100 K.", "rev-vdW-DF2": 100.0, "r²SCAN+rVV10": 50.0, "optB88-vdW": 0.0, "RPBE": 175.0}]}]}